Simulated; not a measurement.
{"series": "The (001) films of Ru2Al3 (Os2Al3 type) with both faces ending in Al that, as cut, lies 1.26 Å above the next layer, of Ru", "what_changes": "the thickness", "about": "These values are gathered from the members' own records, and the series may have further members that aren't given here. A pair of members is compared in the methods that have both. The methods disagree on it if two put it in opposite orders, each by more than any stated margin, and it's otherwise too close to tell if one is within that margin. Signs are counted likewise. A percentage is null where the mean size is within the margin. Agreement between methods doesn't show that they're right.", "quantities": [{"quantity": "the ballistic conductance per area along [010], in 1/(fΩ m²)", "methods_and_checks": ["Plane-wave DFT in VASP, for perfect, free-standing cuts through the crystal, relaxed in r²SCAN in their shortest repeat, and scaled to each other method's lattice. PBEsol+SOC has spin–orbit coupling. Sizes are nominal. The ballistic conductance counts the open channels at 300 K, and isn't a resistivity. It hasn't been checked against measurements."], "members": [{"member": "0.71 nm, of Al3Ru2", "r²SCAN": 0.495, "PBEsol": 0.494, "RPBE": 0.48, "PBEsol+SOC": 0.494}, {"member": "1.43 nm, of Al6Ru4", "r²SCAN": 0.493, "PBEsol": 0.494, "RPBE": 0.48, "PBEsol+SOC": 0.493}, {"member": "2.14 nm, of Al9Ru6", "r²SCAN": 0.486, "PBEsol": 0.488, "RPBE": 0.474, "PBEsol+SOC": 0.487}, {"member": "2.86 nm, of Al12Ru8", "r²SCAN": 0.486, "PBEsol": 0.49, "RPBE": 0.475, "PBEsol+SOC": 0.489}], "agreement": {"margin": 0.01, "all methods": {"on_each_member's_sign": {"agree": 4, "disagree": 0}, "on_each_pair's_order": {"agree": 0, "disagree": 0, "too_close_to_tell": 6}}, "PBEsol against r²SCAN": {"on_each_member's_sign": {"agree": 4, "disagree": 0}, "on_each_pair's_order": {"agree": 0, "disagree": 0, "too_close_to_tell": 6}, "mean_difference": 0.0015, "mean_absolute_difference_as_percent_of_the_mean_size": 0.4, "mean_absolute_difference_in_changes_between_members_as_percent_of_their_mean_size": null}, "RPBE against r²SCAN": {"on_each_member's_sign": {"agree": 4, "disagree": 0}, "on_each_pair's_order": {"agree": 0, "disagree": 0, "too_close_to_tell": 6}, "mean_difference": -0.0128, "mean_absolute_difference_as_percent_of_the_mean_size": 2.6, "mean_absolute_difference_in_changes_between_members_as_percent_of_their_mean_size": null}, "PBEsol+SOC against r²SCAN": {"on_each_member's_sign": {"agree": 4, "disagree": 0}, "on_each_pair's_order": {"agree": 0, "disagree": 0, "too_close_to_tell": 6}, "mean_difference": 0.00075, "mean_absolute_difference_as_percent_of_the_mean_size": 0.3, "mean_absolute_difference_in_changes_between_members_as_percent_of_their_mean_size": null}}}, {"quantity": "the ballistic conductance per area along [110], in 1/(fΩ m²)", "methods_and_checks": ["Plane-wave DFT in VASP, for perfect, free-standing cuts through the crystal, relaxed in r²SCAN in their shortest repeat, and scaled to each other method's lattice. PBEsol+SOC has spin–orbit coupling. Sizes are nominal. The ballistic conductance counts the open channels at 300 K, and isn't a resistivity. It hasn't been checked against measurements."], "members": [{"member": "0.71 nm, of Al3Ru2", "r²SCAN": 0.468, "PBEsol": 0.46, "RPBE": 0.447, "PBEsol+SOC": 0.456}, {"member": "1.43 nm, of Al6Ru4", "r²SCAN": 0.488, "PBEsol": 0.489, "RPBE": 0.474, "PBEsol+SOC": 0.484}, {"member": "2.14 nm, of Al9Ru6", "r²SCAN": 0.494, "PBEsol": 0.495, "RPBE": 0.48, "PBEsol+SOC": 0.491}, {"member": "2.86 nm, of Al12Ru8", "r²SCAN": 0.494, "PBEsol": 0.498, "RPBE": 0.482, "PBEsol+SOC": 0.493}], "agreement": {"margin": 0.02, "all methods": {"on_each_member's_sign": {"agree": 4, "disagree": 0}, "on_each_pair's_order": {"agree": 2, "disagree": 0, "too_close_to_tell": 4}}, "PBEsol against r²SCAN": {"on_each_member's_sign": {"agree": 4, "disagree": 0}, "on_each_pair's_order": {"agree": 2, "disagree": 0, "too_close_to_tell": 4}, "mean_difference": -0.0005, "mean_absolute_difference_as_percent_of_the_mean_size": 0.7, "mean_absolute_difference_in_changes_between_members_as_percent_of_their_mean_size": null}, "RPBE against r²SCAN": {"on_each_member's_sign": {"agree": 4, "disagree": 0}, "on_each_pair's_order": {"agree": 2, "disagree": 0, "too_close_to_tell": 4}, "mean_difference": -0.0153, "mean_absolute_difference_as_percent_of_the_mean_size": 3.1, "mean_absolute_difference_in_changes_between_members_as_percent_of_their_mean_size": null}, "PBEsol+SOC against r²SCAN": {"on_each_member's_sign": {"agree": 4, "disagree": 0}, "on_each_pair's_order": {"agree": 2, "disagree": 0, "too_close_to_tell": 4}, "mean_difference": -0.005, "mean_absolute_difference_as_percent_of_the_mean_size": 1.0, "mean_absolute_difference_in_changes_between_members_as_percent_of_their_mean_size": null}}}, {"quantity": "the excess energy over the bulk and any surplus element, for the nominal surface, as a mean of both faces, in J/m²", "methods_and_checks": ["Plane-wave DFT in VASP, for perfect, free-standing cuts through the crystal, relaxed in r²SCAN in their shortest repeat, and scaled to each other method's lattice. PBEsol+SOC has spin–orbit coupling. Sizes are nominal. The ballistic conductance counts the open channels at 300 K, and isn't a resistivity. It hasn't been checked against measurements."], "members": [{"member": "0.71 nm, of Al3Ru2", "r²SCAN": 1.46, "PBEsol": 1.51, "RPBE": 1.26}, {"member": "1.43 nm, of Al6Ru4", "r²SCAN": 1.37, "PBEsol": 1.43, "RPBE": 1.18}, {"member": "2.14 nm, of Al9Ru6", "r²SCAN": 1.37, "PBEsol": 1.43, "RPBE": 1.18}, {"member": "2.86 nm, of Al12Ru8", "r²SCAN": 1.37, "PBEsol": 1.43, "RPBE": 1.18}], "agreement": {"margin": 0.03, "all methods": {"on_each_member's_sign": {"agree": 4, "disagree": 0}, "on_each_pair's_order": {"agree": 3, "disagree": 0, "too_close_to_tell": 3}}, "PBEsol against r²SCAN": {"on_each_member's_sign": {"agree": 4, "disagree": 0}, "on_each_pair's_order": {"agree": 3, "disagree": 0, "too_close_to_tell": 3}, "mean_difference": 0.0575, "mean_absolute_difference_as_percent_of_the_mean_size": 4.1, "mean_absolute_difference_in_changes_between_members_as_percent_of_their_mean_size": 11.1}, "RPBE against r²SCAN": {"on_each_member's_sign": {"agree": 4, "disagree": 0}, "on_each_pair's_order": {"agree": 3, "disagree": 0, "too_close_to_tell": 3}, "mean_difference": -0.193, "mean_absolute_difference_as_percent_of_the_mean_size": 13.8, "mean_absolute_difference_in_changes_between_members_as_percent_of_their_mean_size": 11.1}}}]}